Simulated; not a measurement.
{"material": "amorphous Si₈₅Sc₁₅ oxynitride with 27% N", "family": "silicate, aluminate and oxynitride glasses", "design": {"Al": 0, "Mg": 0, "Sr": 0, "La": 0, "Y": 0, "Sc": 15, "Ta": 0, "Ti": 0, "nitrogen": 27}, "nominal_atomic_percent": {"Si": 31.53, "Sc": 5.56, "O": 45.92, "N": 16.98}, "method": "One small cell of this glass, which a learned potential quenched from the melt. r²SCAN in the DFT code relaxed the atoms without spin, in a cell whose volume the potential had set, and HSE06 was run on the result. A gap lies between a cell's highest filled and lowest empty levels at Γ, so tail and defect states count. The formation energy is from the elements' crystals and O₂ and N₂ molecules, with no correction. The quench is many orders of magnitude faster than any real melt's, and the glass has no hydrogen or pores, so a deposited film may be denser or lighter. This composition may crystallise, unmix or lose nitrogen when it is really melted.", "check_against_measurements": "None of these values has been checked against measurements.", "atoms_in_the_cell": {"N": 13, "O": 36, "Sc": 5, "Si": 24}, "shows_crystalline_order": false, "formation_energy_ev_per_atom": -2.45, "r2scan_gap_ev": 3.443, "hse06_gap_ev": 4.615, "relaxation": {"converged": true, "steps": 10, "energy_change_ev": -0.135, "largest_force_left_ev_per_angstrom": 0.024}, "structure_from_the_learned_potential": {"cubic_cell_side_angstrom": 10.066, "positions_angstrom": {"N": [[8.893, 8.919, 5.453], [6.444, 1.604, 3.463], [6.117, 9.111, 2.162], [1.876, 0.36, 3.427], [5.626, 7.476, 4.439], [5.317, 6.866, 1.544], [8.513, 1.672, 5.275], [4.518, 9.135, 9.758], [6.336, 10.046, 5.711], [7.543, 4.275, 4.069], [0.151, 5.363, 3.288], [4.085, 9.804, 4.764], [0.762, 3.426, 5.04]], "O": [[8.515, 9.932, 2.754], [8.379, 4.768, 1.445], [2.724, 3.314, 6.742], [2.292, 7.641, 4.231], [4.675, 4.882, 5.553], [4.81, 8.25, 7.033], [0.728, 5.182, 0.377], [5.064, 1.776, 9.637], [8.281, 0.335, 7.602], [5.164, 6.588, 8.976], [9.543, 2.364, 9.712], [9.227, 2.697, 2.983], [3.433, 8.747, 2.164], [8.755, 4.883, 8.935], [0.167, 8.016, 3.089], [0.362, 6.671, 5.633], [1.859, 5.774, 8.158], [2.948, 1.084, 0.864], [5.666, 4.321, 0.209], [9.711, 3.198, 7.305], [3.086, 0.761, 8.188], [9.093, 9.677, 9.847], [5.054, 3.684, 7.824], [1.632, 2.897, 2.411], [0.802, 0.937, 6.149], [8.951, 7.112, 0.448], [7.881, 6.43, 6.3], [0.428, 0.712, 1.33], [3.299, 5.465, 0.342], [1.696, 7.607, 0.125], [7.684, 6.708, 3.113], [7.248, 2.803, 8.616], [9.378, 7.94, 7.859], [7.56, 1.303, 1.001], [6.904, 8.501, 8.71], [4.653, 2.203, 5.583]], "Sc": [[9.974, 9.924, 4.036], [1.176, 4.721, 6.707], [2.755, 1.181, 6.343], [0.201, 8.393, 1.068], [6.453, 5.695, 5.178]], "Si": [[8.449, 5.254, 2.991], [0.521, 3.624, 3.399], [5.751, 3.137, 9.154], [5.404, 1.003, 4.724], [7.077, 0.424, 2.32], [2.914, 9.1, 3.652], [9.989, 2.283, 5.925], [3.846, 0.687, 9.605], [5.327, 8.144, 8.578], [7.841, 2.625, 3.947], [4.288, 3.632, 6.43], [9.21, 5.548, 0.287], [9.102, 1.104, 0.529], [0.819, 6.846, 4.003], [8.757, 3.305, 8.654], [1.823, 1.311, 2.017], [9.082, 7.481, 6.3], [1.928, 6.061, 9.749], [7.98, 0.164, 6.008], [4.758, 8.516, 1.273], [6.272, 7.506, 2.871], [5.263, 8.695, 5.524], [8.385, 9.053, 8.507], [4.893, 5.764, 0.299]]}}, "structure_relaxed_by_dft": {"cubic_cell_side_angstrom": 10.066, "positions_angstrom": {"N": [[8.879, 8.914, 5.463], [6.433, 1.634, 3.46], [6.102, 9.138, 2.173], [1.875, 0.361, 3.412], [5.652, 7.481, 4.452], [5.351, 6.884, 1.528], [8.508, 1.663, 5.266], [4.528, 9.131, 9.756], [6.33, 10.055, 5.701], [7.55, 4.295, 4.084], [0.165, 5.366, 3.253], [4.082, 9.799, 4.767], [0.699, 3.425, 5.017]], "O": [[8.469, 9.942, 2.833], [8.339, 4.791, 1.446], [2.717, 3.322, 6.666], [2.277, 7.654, 4.223], [4.729, 4.876, 5.597], [4.835, 8.244, 7.028], [0.725, 5.155, 0.434], [5.094, 1.77, 9.73], [8.254, 0.323, 7.608], [5.139, 6.58, 8.967], [9.526, 2.366, 9.682], [9.212, 2.695, 2.956], [3.448, 8.73, 2.167], [8.759, 4.898, 8.955], [0.152, 8.026, 3.06], [0.359, 6.665, 5.605], [1.818, 5.684, 8.197], [2.914, 1.066, 0.827], [5.699, 4.339, 0.202], [9.678, 3.234, 7.283], [3.19, 0.785, 8.153], [9.099, 9.671, 9.836], [4.963, 3.616, 7.867], [1.626, 2.902, 2.393], [0.811, 0.972, 6.213], [8.974, 7.116, 0.447], [7.908, 6.416, 6.342], [0.398, 0.727, 1.339], [3.319, 5.434, 0.358], [1.713, 7.553, 0.122], [7.697, 6.724, 3.138], [7.229, 2.834, 8.582], [9.403, 7.948, 7.856], [7.581, 1.289, 1.017], [6.919, 8.464, 8.699], [4.634, 2.197, 5.574]], "Sc": [[9.943, 9.902, 4.033], [1.189, 4.741, 6.661], [2.756, 1.193, 6.33], [0.239, 8.386, 1.026], [6.476, 5.722, 5.21]], "Si": [[8.445, 5.271, 2.994], [0.508, 3.616, 3.378], [5.744, 3.135, 9.176], [5.397, 1.009, 4.721], [7.065, 0.442, 2.343], [2.912, 9.112, 3.637], [9.971, 2.284, 5.927], [3.876, 0.688, 9.605], [5.338, 8.132, 8.572], [7.841, 2.643, 3.942], [4.292, 3.621, 6.425], [9.22, 5.547, 0.308], [9.108, 1.102, 0.502], [0.803, 6.861, 3.971], [8.746, 3.326, 8.641], [1.813, 1.315, 2.008], [9.095, 7.482, 6.303], [1.931, 5.998, 9.786], [7.972, 0.164, 6.009], [4.77, 8.52, 1.27], [6.291, 7.529, 2.88], [5.265, 8.702, 5.521], [8.395, 9.038, 8.504], [4.905, 5.764, 0.303]]}}, "run_times": ["a learned potential's quench at 7 K/ps in LAMMPS, 4 melts to a run, 4 runs (399 to 402 atoms): 5,190 to 5,293 s each on 4 vCPUs (AMD EPYC).", "a learned potential's quench of 6 small cells in LAMMPS (81 atoms): 215 s on 4 vCPUs (AMD EPYC).", "r²SCAN relaxation, 6 runs (78 to 81 atoms): 31 to 63 s each on 16 vCPUs (AMD EPYC).", "r²SCAN single point, 6 runs (78 to 81 atoms): 5 to 13 s each on 16 vCPUs (AMD EPYC).", "HSE06 single point, 6 runs (78 to 81 atoms): 12 to 22 s each on 16 vCPUs (AMD EPYC)."]}